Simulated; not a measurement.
{"formula": "AcSi7P10", "space_group": "P1", "property": "plasma frequency and Fermi velocity", "method": {"name": "r²SCAN", "program": "The DFT code and BoltzTraP2 26.3.1", "known_error": "In our tests on 28 metals, its plasma frequencies missed the measured ones by 13% in the median and were mostly too high, most of all in the magnets Fe and FeSn, at 1.7 and 2.6 times the measured."}, "notes": ["BoltzTraP2 interpolated the bands from 826 irreducible k-points. The sums over the Fermi surface are at 300 K, without spin–orbit coupling. The plasma frequency is Drude's, unscreened. All electrons are taken to have one mean free path λ, which isn't calculated. Correlations that make electrons heavier are left out."], "structure": {"cell": {"a": 6.129, "b": 8.085, "c": 8.099, "alpha": 107, "beta": 98.61, "gamma": 105.2}, "sites": [["Ac", "1a", 0.0053, 0.0008, -0.0043], ["Si", "1a", 0.0389, 0.8218, 0.4412], ["Si", "1a", 0.2343, 0.5823, 0.0784], ["Si", "1a", 0.412, 0.2919, 0.7289], ["Si", "1a", 0.4828, 0.6386, 0.5203], ["Si", "1a", 0.571, 0.0092, 0.3562], ["Si", "1a", 0.6631, 0.3815, 0.1611], ["Si", "1a", 0.9457, 0.4582, 0.6122], ["P", "1a", 0.0941, 0.3454, 0.8121], ["P", "1a", 0.2046, 0.726, 0.645], ["P", "1a", 0.2713, 0.0887, 0.4413], ["P", "1a", 0.3458, 0.4259, 0.2454], ["P", "1a", 0.4513, 0.844, 0.0705], ["P", "1a", 0.5302, 0.152, 0.9054], ["P", "1a", 0.6681, 0.5532, 0.7251], ["P", "1a", 0.7539, 0.9045, 0.5562], ["P", "1a", 0.8365, 0.2513, 0.3349], ["P", "1a", 0.9144, 0.6433, 0.1534]], "relaxed_in": "r²SCAN", "starting_structure": "a guess, made by putting other elements into another crystal's structure, and relaxing or resizing it with learned potentials"}, "values": {"plasma_frequency_eV": 2.51, "rms_fermi_velocity_1e5_m_per_s": 4.73, "resistivity_times_mean_free_path_1e-16_ohm_m2": 39.8, "lowest_plasma_frequency_eV": 2.1, "highest_plasma_frequency_eV": 2.86, "resistivity_times_mean_free_path_along_best_axis_1e-16_ohm_m2": 32.3, "resistivity_times_mean_free_path_along_worst_axis_1e-16_ohm_m2": 51.3}, "ground_state": {"method": "r²SCAN", "program": "dft", "energy_above_hull_meV_per_atom": 20, "magnetic_order": "none"}, "notes_on_the_results": {"notes": ["The plasma frequency is 2.86 eV at 18° from [01−1], 2.50 at 15° from [111] and 2.10 at 15° from a, with a root mean square of 2.51. On their own k-mesh, these sums have 0.21 states per eV and atom at the Fermi level.", "The resistivity times λ is 32.3 × 10⁻¹⁶ Ω m² at 23° from [110], 40.1 at 24° from [111] and 51.3 at 19° from [1−1−1], with a harmonic mean of 39.8.", "The remaining notes are on the crystal's structure and ground state.", "The ground state's Fermi level lies about 0.6 eV above a gap of about 0.9 eV, with 1 electron between them for every 18 atoms."]}, "run_times": {"this_property": ["r²SCAN single point with band energies, 5 runs (18 atoms, 144 k-points): from 52 s (bands at 122 k-points) to 4.3 min (bands at 826 k-points) on 16 vCPUs (Intel Xeon), summing to 10 min.", "BoltzTraP2, band interpolation and Boltzmann transport, 3 runs (18 atoms, 4 bands): from 2 s (122 irreducible k-points) to 4 s (826 irreducible k-points) on 4 vCPUs (Intel Xeon), summing to 9 s.", "Together these used 2.7 vCPU-hours."]}}